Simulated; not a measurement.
{"title": "Sn (adatom) + In (top layer) → Sn (top layer) + In (adatom), on InAs(110)", "sort": "incorporation of an adatom", "process": "epitaxy on InAs from the vapour, or its doping, pretreatment or contamination", "equation": "Sn (adatom) + In (top layer) → Sn (top layer) + In (adatom)", "surface": "InAs(110): unreconstructed, and the face of cleavage rather than the usual one of growth. It is clean.", "series": [{"series": "incorporation of an adatom, as the dopant changes (its sublattice: cation sites; crystal: InAs; face: (110); cover: none)", "what_changes": "the dopant", "here": "Sn"}, {"series": "incorporation of an adatom, as the crystal changes (dopant: Sn; its sublattice: cation sites; face: (110); cover: none)", "what_changes": "the crystal", "here": "InAs"}], "method": {"slab": "The slab has 5 atomic layers, and was built at the bulk's r²SCAN+rVV10 lattice constants. Its lowest layer is held, as is the underside's ending of H. The top's reconstruction and cover were chosen, and weren't tested against others. For this record DFT relaxed all but the 24 held atoms of the slab's 73 (In₃₀SnAs₃₀H₁₂), in a periodic cell of 12.90 by 12.17 Å at 90° (1.57 nm²) that is 25 Å high.", "dft": "Plane-wave PAW DFT in our DFT code, with a cutoff of 510 eV (around which the plane waves fade out), a 2×2 mesh of k-points shifted from Γ by 0.5 and 0.5 of a step, Gaussian smearing of 0.02 eV and a dipole correction. Structures were converged on r²SCAN+rVV10's own forces, to 0.03 eV/Å unless a doubt says otherwise, by our optimiser, in which a learned potential only chooses the next point. Each energy is then a single point with a search for lower electronic states, magnetic ones included. The values in HSE06-D3(BJ), rev-vdW-DF2, RPBE and ωB97M-V are such single points on r²SCAN+rVV10's structures, and not those methods' own minima or saddles. RPBE has no dispersion term, so can put a state that dispersion binds, as it does a large adsorbed molecule, far too high.", "search": "Where a state's sites or forms were searched, that was done with the potential PET-MAD (PET-MAD-S 1.6, learned from r²SCAN without spin), with D3(BJ) added. DFT relaxed the lowest few, and its lowest is given, passing over any that were seen to have split or swapped atoms. A lower form may exist."}, "known_errors": ["This sort of energy hasn't been checked against measurements.", "On our structures, mostly of non-metals, VASP's single points repeated 133 of r²SCAN+rVV10's barriers to 0.008 eV on average (1% of their mean size), and 159 reaction energies to 0.012 eV (1%). A finer k-mesh moved such values by under 0.01 eV on average (under 1%), and by 0.17 eV at most.", "Energies are electronic ones, extrapolated to no smearing, with no zero-point, thermal or entropy terms and no spin–orbit coupling. They hold for this slab and coverage, and the slab's size wasn't varied for this case."], "values": [{"quantity": "incorporation energy", "definition": "The change in energy as an adatom of Sn and one In atom of the top layer swap roles, which is negative where that is favoured. Each adatom is in the lowest place that was found near the site, other than those in which it enters the lattice, which can be lower. No path between the two was calculated.", "eV": {"r²SCAN+rVV10": -0.43, "HSE06-D3(BJ)": -0.5, "rev-vdW-DF2": -0.54, "RPBE": -0.63}, "agreement": "The slab's 3 methods with dispersion agree on the sign, and span 0.11 eV, or 26% of r²SCAN+rVV10's value. RPBE, without dispersion, has the same sign as r²SCAN+rVV10."}], "states": {"about": "All of these are r²SCAN+rVV10's, unless a key names another method. An atom's number is its place in the cell, and a bonded neighbour is any atom within about 1.3 times the sum of the covalent radii, which at a saddle can be a mere contact. A slab's gap and edges are those of the whole thin slab at its k-points, surface states and underside included, so they aren't the material's own. Those points omit Γ, so they can overstate even the slab's gap, and serve only to compare states. The dipole is the whole cell's, and is positive where its positive end is on top.", "each": [{"state": "Sn as an adatom", "formula": "In₃₀SnAs₃₀H₁₂", "forms_relaxed_by_dft": 4, "bonded_neighbours_Å": {"Sn73": "As10 2.92, As4 3.28, In7 2.99, In8 2.99", "In8": "As5 2.63, As20 2.65, As4 2.67, Sn73 2.99"}, "bader_charges_e": {"Sn73": 0.29, "In8": 0.61}, "gap_eV": {"r²SCAN+rVV10": 1.07, "HSE06-D3(BJ)": 1.39}, "band_edges_from_the_vacuum_eV": {"r²SCAN+rVV10": {"highest_filled": -4.93, "lowest_empty": -3.86}, "HSE06-D3(BJ)": {"highest_filled": -5.02, "lowest_empty": -3.63}}, "dipole_e_Å": 0.25, "positions_Å": "As4 2.15 4.31 16.25; As5 6.43 4.34 16.37; In7 -0.01 5.84 15.89; In8 4.32 5.83 15.89; As10 2.15 10.20 16.11; As20 4.32 7.47 13.80; Sn73 2.15 7.47 17.15"}, {"state": "Sn in the top layer, and the In atom that it displaced as an adatom nearby", "formula": "In₃₀SnAs₃₀H₁₂", "forms_relaxed_by_dft": 8, "bonded_neighbours_Å": {"In73": "As11 3.12, As10 3.12, Sn8 3.18", "Sn8": "As20 2.68, As5 2.71, As4 2.71, In73 3.18"}, "bader_charges_e": {"In73": 0.45, "Sn8": 0.46}, "gap_eV": {"r²SCAN+rVV10": 1.44, "HSE06-D3(BJ)": 1.71}, "band_edges_from_the_vacuum_eV": {"r²SCAN+rVV10": {"highest_filled": -4.84, "lowest_empty": -3.4}, "HSE06-D3(BJ)": {"highest_filled": -4.91, "lowest_empty": -3.2}}, "dipole_e_Å": 0.29, "positions_Å": "As4 2.26 4.37 16.28; As5 6.35 4.37 16.28; Sn8 4.30 6.16 16.19; As10 2.21 10.33 16.20; As11 6.39 10.33 16.20; As20 4.30 7.41 13.82; In73 4.30 8.81 17.94"}]}, "run_times": ["relaxations with the learned potential PET-MAD and D3(BJ), 2 runs (73 atoms): 101 to 103 s each on 8 vCPUs (AMD EPYC).", "r²SCAN+rVV10 relaxation in our DFT code, with the learned potential PET-MAD choosing the steps, 12 runs (73 atoms): 61 to 419 s each on 16 vCPUs (AMD EPYC, Intel Xeon).", "r²SCAN+rVV10 single point in our DFT code, with a search for lower electronic states, 12 runs (73 atoms): 108 to 356 s each on 16 vCPUs (AMD EPYC, AMD EPYC 9755, Intel Xeon, Intel Xeon 6975P-C).", "rev-vdW-DF2 single point in our DFT code, with a search for lower electronic states, 2 runs (73 atoms): 84 to 109 s each on 16 vCPUs (AMD EPYC).", "RPBE single point in our DFT code, with a search for lower electronic states, 2 runs (73 atoms): 168 to 172 s each on 16 vCPUs (Intel Xeon, Intel Xeon 6975P-C).", "HSE06-D3(BJ) single point in our DFT code, with a search for lower electronic states (73 atoms): 23 s on one H100.", "HSE06-D3(BJ) single point in our DFT code, with a search for lower electronic states (73 atoms): 1,318 s on 16 vCPUs (AMD EPYC 9755).", "ωB97M-V single point in our DFT code, with a search for lower electronic states (73 atoms): 5,402 s on 16 vCPUs (AMD EPYC 9755)."]}